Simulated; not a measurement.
{"material": "Pnma GeS(100) on F-43m AlSb(110)", "family": "junctions of semiconductors and insulators", "design": {"substrate": "AlSb", "film": "GeS", "fit": 1}, "method": "One abrupt interface between two stoichiometric slabs in vacuum, at 0 K, with the film strained to the substrate. Indices are on the axes of each space group's standard setting. Each crystal was relaxed beforehand in r²SCAN+rVV10 in VASP. The learned potential PET-MAD ranked its faces and endings, and with D3 chose the arrangement, and but for magnetic metals and some other magnets set the film's thinning and inner displacements and each slab's far face, which DFT holds as they are. r²SCAN+rVV10 in our DFT code (PAW, 480 eV, dipole correction) relaxed up to 6 Å on each side of the interface, and the same atoms of each slab alone, for up to three pairs of endings. The values are those of the pair with the highest work of separation less the cost of its two cuts, which is the potential's less what the bare slabs gain in DFT. Band edges are those of the unstrained bulk crystals in HSE06, plus any spin–orbit shift from r²SCAN in VASP, lined up by the atoms' potentials in each slab's middle, and followed to the interface along any field there.", "check_against_measurements": {"summary": "The valence offsets were compared with published measurements on 103 pairs, whatever face was measured, and the conduction offsets on 40, many of them derived from measured gaps. They were 0.91 and 0.93 eV off (root mean square). Half of the valence offsets were within 0.38 eV, but 19 missed by over 1 eV, and the worst by 3.9 eV. Sorted afterwards, those with a face that is said to be made neutral by a partly filled plane, or with a warning of a field, did no better than predicting no change, and those with a gap of over 6 eV were about 1.2 eV off. The work and the dipole are unchecked. About a fifth of the library was added after this comparison: most of its magnets, ordered alloys and semimetals, every crystal of over 24 atoms, and those with Pr, Nd or a noble gas.", "properties": {"valence offset": {"bar": "missed, with a mean error in a change of 0.92 eV, against a bar of 0.35 and 1.76 for predicting no change", "least_change_taken_as_resolved": "0.95 eV"}, "conduction offset": {"bar": "missed, with a mean error in a change of 0.70 eV, against a bar of 0.35 and 1.42 for predicting no change", "least_change_taken_as_resolved": "0.95 eV"}}}, "known_limit": "Our DFT code often warns that a k-mesh, which is shifted off Γ, lacks the crystal's symmetry. For 107 bulk crystals with that warning, the HSE06 gaps were within 0.1 eV of VASP's. Its effect on the slabs is untested.", "warnings": ["Nothing tests how far the two crystals would react in time, or whether this interface could be grown. Other faces, endings or oxygen contents can give very different values."], "caution": "Some of these results are doubtful; see the notes after them.", "substrate": {"formula": "AlSb", "space_group": "F-43m", "lattice_lengths_A": [6.165, 6.165, 6.165], "face": "(110)", "cells_in_the_ending": 1, "outer_planes_before_relaxing": "AlSb, AlSb at 2.2 Å", "on_the_relaxed_bare_face": "each element's outermost atom lies at a depth of 0.0 Å for Sb and 0.8 Å for Al", "hse06_gap_eV": 1.55, "r2scan_rvv10_gap_without_spin_orbit_coupling_eV": 1.45, "spin_orbit_coupling_included": true, "bare_ionisation_energy_eV": 5.07, "bare_electron_affinity_eV": 3.52}, "film": {"formula": "GeS", "space_group": "Pnma", "lattice_lengths_A": [10.519, 3.602, 4.409], "face": "(100)", "cells_in_the_ending": 1, "outer_planes_before_relaxing": "GeS, GeS at 2.5 Å", "on_the_relaxed_bare_face": "each element's outermost atom lies at a depth of 0.0 Å for Ge and 0.3 Å for S", "note": "The lattice lengths are the unstrained crystal's, and the bare levels the strained film's.", "hse06_gap_eV": 1.69, "r2scan_rvv10_gap_without_spin_orbit_coupling_eV": 1.3, "spin_orbit_coupling_included": true, "bare_ionisation_energy_eV": 5.17, "bare_electron_affinity_eV": 3.48}, "fit": "5 cells of GeS(100) on 3 of AlSb(110), with [001] along [1-10], in 80.6 Å² and 166 atoms; the film is strained by +2.7% and −1.1% in the plane and −0.2% along its normal", "values": {"valence_offset_eV": -0.83, "conduction_offset_eV": -0.69, "work_of_separation_J_per_m2": 0.31, "shortest_distance_across_A": 2.32, "interface_dipole_eV": -0.73, "alignment": "staggered (type II), with the lower conduction edge in GeS and the higher valence edge in AlSb"}, "standard_errors": {}, "definitions": {"valence_offset_eV": "The film's valence edge less the substrate's.", "conduction_offset_eV": "The film's conduction edge less the substrate's.", "work_of_separation_J_per_m2": "The energy to part the interface into two relaxed slabs, with the film still strained.", "shortest_distance_across_A": "The shortest distance between an atom of the substrate and one of the film.", "interface_dipole_eV": "How far joining raises the film's levels against the substrate's, from where a common vacuum level puts them."}, "search": ["the learned potential PET-MAD, with D3's dispersion, relaxed 32 placings, and has a work of separation of 0.32 J/m² for this one", "AlSb ends, before relaxing and in one cell of its face, in AlSb, AlSb at 2.2 Å", "GeS ends, before relaxing and in one cell of its face, in GeS, GeS at 2.5 Å"], "other_endings": [], "bonding": "shortest distance across 2.32 Å (S–Al, the film's atom first); contacts within 1.17 times their covalent radii and 0.7 Å of both atoms' shortest: S–Al 3.7 per nm² at 2.32 Å, Ge–Sb 3.7 per nm² at 2.73–2.91 Å", "structure": {"cell_A": [[4.359, 0.0, 0.0], [0.0, 18.496, 0.0], [0.0, 0.0, 64.0]], "symbols": "Al Sb Al Sb Al Sb Al Sb Al Sb Al Sb Al Sb Al Sb Al Sb Al Sb Al Sb Al Sb Al Sb Al Sb Al Sb Al Sb Al Sb Al Sb Al Sb Al Sb Al Sb Al Sb Al Sb Al Sb Al Sb Al Sb Al Sb Al Sb Al Sb Al Sb Al Sb Al Sb Al Sb Ge S S Ge Ge S S Ge Ge S S Ge Ge S S Ge Ge S S Ge Ge S S Ge Ge S S Ge Ge S S Ge Ge S S Ge Ge S S Ge Ge S S Ge Ge S S Ge Ge S S Ge Ge S S Ge Ge S S Ge Ge S S Ge Ge S S Ge Ge S S Ge Ge S S Ge Ge S S Ge Ge S S Ge Ge S S Ge Ge S S Ge Ge S S Ge Ge S S Ge", "substrate_atoms": 66, "positions_from_the_learned_potential_A": [[4.35, 0.49, 8.52], [2.18, 1.73, 7.71], [2.18, 3.06, 10.04], [0.0, 4.61, 10.18], [4.36, 0.02, 12.34], [2.18, 1.57, 12.29], [2.18, 3.08, 14.5], [0.0, 4.62, 14.5], [0.0, 0.0, 16.68], [2.18, 1.54, 16.68], [2.18, 3.08, 18.86], [0.0, 4.62, 18.86], [0.0, 0.0, 21.04], [2.18, 1.54, 21.04], [2.18, 3.08, 23.22], [0.0, 4.62, 23.22], [4.35, 0.03, 25.32], [2.17, 1.52, 25.34], [2.2, 3.0, 27.53], [0.01, 4.51, 27.48], [0.05, 18.47, 29.6], [2.25, 1.52, 29.73], [4.35, 6.65, 8.52], [2.18, 7.9, 7.71], [2.18, 9.22, 10.04], [0.0, 10.77, 10.18], [4.36, 6.19, 12.34], [2.18, 7.74, 12.29], [2.18, 9.25, 14.5], [0.0, 10.79, 14.5], [0.0, 6.17, 16.68], [2.18, 7.71, 16.68], [2.18, 9.25, 18.86], [0.0, 10.79, 18.86], [0.0, 6.17, 21.04], [2.18, 7.71, 21.04], [2.18, 9.25, 23.22], [0.0, 10.79, 23.22], [4.36, 6.19, 25.4], [2.17, 7.77, 25.44], [2.15, 9.29, 27.68], [4.33, 10.85, 27.81], [4.28, 6.07, 29.61], [2.11, 7.58, 29.68], [4.35, 12.82, 8.52], [2.18, 14.06, 7.71], [2.18, 15.39, 10.04], [0.0, 16.94, 10.18], [4.36, 12.35, 12.34], [2.18, 13.9, 12.29], [2.18, 15.41, 14.5], [0.0, 16.95, 14.5], [0.0, 12.33, 16.68], [2.18, 13.87, 16.68], [2.18, 15.41, 18.86], [0.0, 16.95, 18.86], [0.0, 12.33, 21.04], [2.18, 13.87, 21.04], [2.18, 15.41, 23.22], [0.0, 16.95, 23.22], [4.35, 12.26, 25.48], [2.17, 13.81, 25.35], [2.16, 15.47, 27.41], [4.35, 16.97, 27.42], [4.29, 12.59, 29.97], [2.11, 14.04, 29.63], [0.1, 5.1, 56.29], [1.69, 3.25, 55.99], [3.89, 5.1, 53.96], [2.3, 3.25, 53.67], [1.29, 5.09, 50.96], [4.07, 3.24, 50.67], [1.89, 5.09, 48.61], [3.47, 3.24, 48.32], [0.2, 5.13, 45.71], [1.79, 3.27, 45.42], [3.96, 5.13, 43.36], [2.38, 3.28, 43.07], [1.29, 5.09, 40.47], [4.07, 3.24, 40.17], [1.89, 5.09, 38.11], [3.47, 3.24, 37.82], [0.57, 5.11, 35.73], [1.92, 3.33, 35.02], [4.22, 4.97, 31.65], [2.49, 3.25, 32.04], [0.1, 8.8, 56.29], [1.69, 6.95, 55.99], [3.89, 8.8, 53.96], [2.3, 6.95, 53.67], [1.29, 8.79, 50.96], [4.07, 6.94, 50.67], [1.89, 8.79, 48.61], [3.47, 6.93, 48.32], [0.2, 8.83, 45.71], [1.79, 6.97, 45.42], [3.96, 8.82, 43.36], [2.38, 6.98, 43.07], [1.29, 8.79, 40.47], [4.07, 6.94, 40.17], [1.89, 8.79, 38.11], [3.47, 6.93, 37.82], [0.35, 8.72, 35.11], [1.95, 6.89, 35.07], [4.18, 8.53, 32.76], [2.54, 6.82, 32.37], [0.1, 12.5, 56.29], [1.69, 10.65, 55.99], [3.89, 12.49, 53.96], [2.3, 10.65, 53.67], [1.29, 12.48, 50.96], [4.07, 10.64, 50.67], [1.89, 12.49, 48.61], [3.47, 10.63, 48.32], [0.2, 12.53, 45.71], [1.79, 10.67, 45.42], [3.96, 12.52, 43.36], [2.38, 10.68, 43.07], [1.29, 12.48, 40.47], [4.07, 10.64, 40.17], [1.89, 12.49, 38.11], [3.47, 10.63, 37.82], [0.42, 12.46, 34.7], [1.99, 10.59, 34.66], [4.17, 12.09, 32.22], [2.52, 10.32, 32.28], [0.1, 16.19, 56.29], [1.69, 14.35, 55.99], [3.89, 16.19, 53.96], [2.3, 14.35, 53.67], [1.29, 16.18, 50.96], [4.07, 14.34, 50.67], [1.89, 16.19, 48.61], [3.47, 14.33, 48.32], [0.2, 16.22, 45.71], [1.79, 14.37, 45.42], [3.96, 16.22, 43.36], [2.38, 14.38, 43.07], [1.29, 16.18, 40.47], [4.07, 14.34, 40.17], [1.89, 16.19, 38.11], [3.47, 14.33, 37.82], [0.59, 16.02, 35.58], [1.92, 14.32, 34.74], [4.3, 16.87, 31.26], [2.12, 15.66, 31.83], [0.1, 1.4, 56.29], [1.69, 18.05, 55.99], [3.89, 1.4, 53.96], [2.3, 18.05, 53.67], [1.29, 1.39, 50.96], [4.07, 18.04, 50.67], [1.89, 1.39, 48.61], [3.47, 18.03, 48.32], [0.2, 1.43, 45.71], [1.79, 18.07, 45.42], [3.96, 1.43, 43.36], [2.38, 18.08, 43.07], [1.29, 1.39, 40.47], [4.07, 18.04, 40.17], [1.89, 1.39, 38.11], [3.47, 18.03, 37.82], [0.34, 1.56, 35.3], [1.95, 18.05, 34.99], [4.16, 1.55, 32.93], [2.4, 18.43, 32.66]], "relaxed_positions_A": [[4.35, 0.49, 8.52], [2.18, 1.73, 7.71], [2.18, 3.06, 10.04], [0.0, 4.61, 10.18], [4.36, 0.02, 12.34], [2.18, 1.57, 12.29], [2.18, 3.08, 14.5], [0.0, 4.62, 14.5], [0.0, 0.0, 16.68], [2.18, 1.54, 16.68], [2.18, 3.08, 18.86], [0.0, 4.62, 18.86], [0.0, 0.0, 21.04], [2.18, 1.54, 21.04], [2.18, 3.08, 23.22], [0.0, 4.62, 23.22], [4.35, 0.02, 25.33], [2.17, 1.52, 25.35], [2.19, 3.01, 27.53], [0.01, 4.52, 27.49], [0.04, 18.48, 29.6], [2.23, 1.54, 29.77], [4.35, 6.65, 8.52], [2.18, 7.9, 7.71], [2.18, 9.22, 10.04], [0.0, 10.77, 10.18], [4.36, 6.19, 12.34], [2.18, 7.74, 12.29], [2.18, 9.25, 14.5], [0.0, 10.79, 14.5], [0.0, 6.17, 16.68], [2.18, 7.71, 16.68], [2.18, 9.25, 18.86], [0.0, 10.79, 18.86], [0.0, 6.17, 21.04], [2.18, 7.71, 21.04], [2.18, 9.25, 23.22], [0.0, 10.79, 23.22], [4.36, 6.19, 25.4], [2.18, 7.77, 25.45], [2.17, 9.29, 27.69], [4.35, 10.86, 27.82], [4.25, 6.09, 29.6], [2.08, 7.61, 29.72], [4.35, 12.82, 8.52], [2.18, 14.06, 7.71], [2.18, 15.39, 10.04], [0.0, 16.94, 10.18], [4.36, 12.35, 12.34], [2.18, 13.9, 12.29], [2.18, 15.41, 14.5], [0.0, 16.95, 14.5], [0.0, 12.33, 16.68], [2.18, 13.87, 16.68], [2.18, 15.41, 18.86], [0.0, 16.95, 18.86], [0.0, 12.33, 21.04], [2.18, 13.87, 21.04], [2.18, 15.41, 23.22], [0.0, 16.95, 23.22], [4.35, 12.27, 25.48], [2.17, 13.81, 25.37], [2.16, 15.44, 27.45], [4.35, 16.96, 27.45], [4.3, 12.56, 29.99], [2.11, 14.03, 29.7], [0.14, 5.11, 56.18], [1.73, 3.26, 55.89], [3.92, 5.11, 53.85], [2.34, 3.26, 53.57], [1.33, 5.1, 50.86], [4.1, 3.25, 50.56], [1.92, 5.1, 48.5], [3.51, 3.25, 48.21], [0.24, 5.14, 45.61], [1.82, 3.28, 45.31], [4.0, 5.13, 43.25], [2.42, 3.29, 42.96], [1.33, 5.1, 40.36], [4.1, 3.25, 40.07], [1.92, 5.1, 38.0], [3.51, 3.25, 37.71], [0.61, 5.11, 35.74], [1.95, 3.32, 35.02], [4.22, 4.99, 31.64], [2.49, 3.27, 32.09], [0.14, 8.81, 56.18], [1.73, 6.96, 55.89], [3.92, 8.81, 53.85], [2.34, 6.96, 53.57], [1.33, 8.8, 50.86], [4.1, 6.95, 50.56], [1.92, 8.8, 48.5], [3.51, 6.94, 48.21], [0.24, 8.84, 45.61], [1.82, 6.98, 45.31], [4.0, 8.83, 43.25], [2.42, 6.99, 42.96], [1.33, 8.8, 40.36], [4.1, 6.95, 40.07], [1.92, 8.8, 38.0], [3.51, 6.94, 37.71], [0.36, 8.72, 35.1], [1.96, 6.9, 35.08], [4.17, 8.54, 32.75], [2.55, 6.79, 32.38], [0.14, 12.51, 56.18], [1.73, 10.66, 55.89], [3.92, 12.5, 53.85], [2.34, 10.66, 53.57], [1.33, 12.49, 50.86], [4.1, 10.65, 50.56], [1.92, 12.5, 48.5], [3.51, 10.64, 48.21], [0.24, 12.54, 45.61], [1.82, 10.68, 45.31], [4.0, 12.53, 43.25], [2.42, 10.69, 42.96], [1.33, 12.49, 40.36], [4.1, 10.65, 40.07], [1.92, 12.5, 38.0], [3.51, 10.64, 37.71], [0.41, 12.45, 34.67], [1.97, 10.58, 34.66], [4.12, 12.13, 32.26], [2.52, 10.3, 32.28], [0.14, 16.2, 56.18], [1.73, 14.36, 55.89], [3.92, 16.2, 53.85], [2.34, 14.36, 53.57], [1.33, 16.19, 50.86], [4.1, 14.35, 50.56], [1.92, 16.2, 48.5], [3.51, 14.34, 48.21], [0.24, 16.23, 45.61], [1.82, 14.38, 45.31], [4.0, 16.23, 43.25], [2.42, 14.39, 42.96], [1.33, 16.19, 40.36], [4.1, 14.35, 40.07], [1.92, 16.2, 38.0], [3.51, 14.34, 37.71], [0.63, 16.06, 35.54], [1.91, 14.37, 34.6], [4.29, 16.88, 31.28], [2.1, 15.72, 31.85], [0.14, 1.41, 56.18], [1.73, 18.06, 55.89], [3.92, 1.41, 53.85], [2.34, 18.06, 53.57], [1.33, 1.4, 50.86], [4.1, 18.05, 50.56], [1.92, 1.4, 48.5], [3.51, 18.04, 48.21], [0.24, 1.44, 45.61], [1.82, 18.08, 45.31], [4.0, 1.44, 43.25], [2.42, 18.09, 42.96], [1.33, 1.4, 40.36], [4.1, 18.05, 40.07], [1.92, 1.4, 38.0], [3.51, 18.04, 37.71], [0.37, 1.56, 35.26], [1.95, 18.05, 34.94], [4.18, 1.58, 32.89], [2.47, 18.42, 32.6]], "largest_force_eV_per_A": 0.035}, "notes_on_the_results": {"warnings": ["The joined cell has rearranged, moving an atom of S in GeS by 1.6 Å, and another search could end elsewhere."]}, "run_times": ["structure search with the learned potential PET-MAD and D3 (166 atoms): 258 s on 16 vCPUs (Intel Xeon).", "r²SCAN+rVV10 potentials and edges of a bulk crystal in our DFT code, 2 runs (2 to 8 atoms): 6 to 8 s each on 16 vCPUs (AMD EPYC, Intel Xeon).", "HSE06 band edges of a bulk crystal in our DFT code, 2 runs (2 to 8 atoms): 6 to 15 s each on 16 vCPUs (AMD EPYC).", "r²SCAN+rVV10 relaxation of a slab in our DFT code, 3 runs (66 to 166 atoms): 59 to 805 s each on 16 vCPUs (AMD EPYC).", "r²SCAN+rVV10 single point of a slab in our DFT code, 3 runs (66 to 166 atoms): 67 to 276 s each on 16 vCPUs (AMD EPYC)."]}